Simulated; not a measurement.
{"reaction": "Rh(EtCp)(cod) + HCl → Rh(cod)Cl + EtCpH", "what": "Protolysis in the gas: the Cl of HCl takes the place of EtCp on Rh, and that leaves with its H.", "abbreviations": {"EtCpH": "1-ethylcyclopentadiene, C7H10", "EtCp": "ethylcyclopentadienyl, C7H9", "cod": "1,5-cyclooctadiene, C8H12"}, "about": "One reaction of two uncharged molecules in the gas. The first is a precursor for atomic layer or chemical vapour deposition, a fragment of one or the product of its earlier exchanges, and the other a co-reactant, etchant, by-product or radical that it may meet. Such reactions run where doses overlap, and are only analogues of those on a surface. The reaction was listed by rule, so the same pair may react faster in another way, and its molecules may never have been made. Each is taken as a monomer, though some, such as BH3 and many of Al's, dimerise. Formulas show which atoms are joined, and no multiple bonds.", "method": {"program": "PySCF 2.15.1, in Gaussian basis sets with density fitting. Elements beyond Kr have scalar-relativistic core potentials, and lighter ones no relativity.", "search": "The learned potential OrbMol-v2 searched each molecule's shapes, conformers and spins. It sought the path from random guesses with the bonds half made, and by drawing the free molecules together, and followed each saddle down on both sides. Isomers of one complex are taken to interconvert freely.", "structures": "The lowest few forms of each molecule and the lowest path's saddles were relaxed in ωB97X-D3(BJ), in def2-TZVP with def2-SVP on C and H. So were that path's intermediates, and the reactants' complex and the deepest one where the potential binds them by over 34 kJ/mol, in one whole spin. That functional also gave the harmonic vibrations (by finite differences), the dipoles, the Mayer bond orders and the Hirshfeld charges, whose free atoms are spherical, spin-restricted Hartree–Fock ones.", "energies": "Single points on those structures in def2-TZVPD, with no counterpoise correction. ωB97M-V is the main method, and each molecule has the spin that is lowest in it. Open shells are unrestricted, and so is a singlet saddle, pair's complex or molecule with a partly filled d shell, where ωB97X-D3(BJ) finds that lower. Those states were tested for stability only in that functional, from which the others start. The d⁰ molecules of Cr, Ru and Os were tested too, unless a doubt says otherwise, but are taken as open shells only where all four functionals prefer that by 8 kJ/mol or more, since exact exchange favours it. Other singlet molecules are restricted and untested. r²SCAN has no exact exchange, and usually puts barriers too low. Spin–orbit coupling is left out, but for the levels of free O, OH and halogen atoms, which are from separate first-order PBE0 runs in our DFT code.", "thermal_terms": "Ideal gases at 1 bar, of rigid rotors with unscaled harmonic vibrations, each in one conformer. The entropy of modes under about 100 cm⁻¹ is damped by Grimme's formula. All the methods share these terms.", "rates": "Transition-state theory from the free reactants over each saddle, with Eckart's tunnelling. That is in series with their meeting, as hard spheres 5 Å across, and with the products' parting, by detailed balance with such a meeting (or for a single product, with its falling apart at kT/h). They're forward rates, in the limit of high pressure, with any complex in a steady state. An error of 10 kJ/mol changes one eightfold at 300 °C. The shared entropies' error can be tenfold too, and isn't in the spread."}, "known_errors": ["Against measurements on small molecules, ωB97M-V missed three of our five marks. Its reaction enthalpies are off by 7 kJ/mol on average (8%) in 27 cases with no transition metal, which passed, and by 20 (24%) in 14 with one, which missed. Its 16 rates of abstraction are off threefold on average, which passed. Its 12 other rates are off twentyfold, and their changes between like cases by 106%, which missed. The worst are its only two of transition metals: Ti(NMe2)4 with NH3 is ten million times too slow, for no known reason, and Fe(CO)4 with H2, which changes spin, 20,000 times too fast. Its 20 activation energies are off by 7 kJ/mol (42%), which missed. In that order CCSD(T), which lacks that Ti case, is off by 6%, 16%, elevenfold, eightfold and 21%. Four more cases have no calculated rate. Nearly all the rates are of silanes and germanes, and none is of Mo, W, Ru, Rh or Ir, nor of an exchange between centres, a silylation, an addition to an oxo or a transfer of O.", "In 47 random cases with a rate, most of them small, a separate search from other random starts gave one over ten times higher in 1 (2%), by 300,000 times, and over ten times lower in 2.", "DFT refines only the potential's lowest saddle for a stage, unless that fails. "], "molecules": {"Rh(EtCp)(cod)": {"spin": "singlet", "reacting_bonds": ["Rh–C 2.21 Å, order 0.45; summed over that group's 5 donor atoms, 1.80"], "charges_e": ["Rh +0.35"], "dipole_D": 0.41, "symmetry_number": 1}, "HCl": {"spin": "singlet", "reacting_bonds": ["H–Cl 1.28 Å, order 0.99"], "dipole_D": 1.26, "symmetry_number": 1}, "Rh(cod)Cl": {"spin": "singlet", "reacting_bonds": ["Rh–Cl 2.27 Å, order 0.83"], "charges_e": ["Rh +0.36"], "dipole_D": 5.62, "symmetry_number": 1}, "EtCpH": {"spin": "singlet", "reacting_bonds": ["H–C 1.11 Å, order 0.92"], "dipole_D": 0.76, "symmetry_number": 1}}, "reaction_enthalpy_at_298_K_kJ_mol": {"ωB97M-V": 83.9, "PW6B95-D3(BJ)": 78.1, "PBE0-D3(BJ)": 76.9, "r²SCAN-D4": 75.1, "range": "8.8 kJ/mol, 11% of their mean size", "signs": "agree"}, "of_which_zero_point_kJ_mol": 8.2, "reaction_entropy_at_298_K_J_mol_K": 59.2, "ωB97M-V_reaction_free_energy_at_1_bar_kJ_mol": {"100 °C": 61.5, "200 °C": 55.4, "300 °C": 49.5, "400 °C": 43.6}, "paths": [{"whole_spin": "singlet", "tries": 256, "path": "The lowest found. A lower one may exist.", "stages": [{"imaginary_mode_cm-1": "298i", "enthalpy_over_the_free_reactants_at_298_K_kJ_mol": {"ωB97M-V": 70.8, "PW6B95-D3(BJ)": 62.2, "PBE0-D3(BJ)": 56.8, "r²SCAN-D4": 46.3, "range": "24.5 kJ/mol, 42% of their mean size", "signs": "agree"}, "of_which_zero_point_kJ_mol": 2.9, "entropy_at_298_K_J_mol_K": -147.3, "parting": ["Rh–C 2.21 Å, order 0.47; summed over that group's 5 donor atoms, 1.75", "H–Cl 1.85 Å, order 0.33"], "forming": ["Rh–Cl 3.56 Å, order 0.13", "H–C 1.24 Å, order 0.60"], "charge_on_the_first_reactants_atoms_e": 0.47, "structure_Å": "Rh 0.00 0.00 0.00; C -1.17 2.04 3.26; H -1.16 3.03 3.74; H -1.77 2.12 2.35; H -1.68 1.35 3.95; C 0.26 1.59 2.95; H 0.84 1.51 3.88; H 0.80 2.33 2.33; C 0.35 0.27 2.25; C -0.66 -0.69 2.05; H -1.70 -0.59 2.38; C -0.12 -1.81 1.34; H -0.67 -2.70 1.04; C 1.22 -1.52 1.04; H 1.91 -2.19 0.51; C 1.62 -0.25 1.69; H 2.53 -0.22 2.31; C 0.74 0.04 -2.00; H 1.79 -0.25 -1.88; C -0.23 -0.97 -1.88; H 0.14 -2.00 -1.75; C -1.66 -0.87 -2.34; H -2.22 -1.70 -1.88; H -1.73 -1.03 -3.44; C -2.32 0.46 -1.94; H -3.41 0.33 -1.87; H -2.16 1.22 -2.73; C -1.78 0.99 -0.62; H -2.47 0.95 0.23; C -0.72 1.92 -0.54; H -0.66 2.53 0.36; C 0.04 2.47 -1.73; H 0.92 2.99 -1.33; H -0.59 3.22 -2.26; C 0.51 1.37 -2.69; H -0.20 1.23 -3.53; H 1.46 1.69 -3.15; Cl 2.91 2.04 0.13; H 2.04 0.61 0.89"}], "lowest_complexes_found": [{"what": "the reactants' complex", "enthalpy_over_the_free_reactants_at_298_K_kJ_mol": {"ωB97M-V": -28.8, "PW6B95-D3(BJ)": -29.0, "PBE0-D3(BJ)": -30.3, "r²SCAN-D4": -30.9, "range": "2.1 kJ/mol, 7% of their mean size", "signs": "agree"}, "entropy_at_298_K_J_mol_K": -137.5, "parting": ["Rh–C 2.19 Å, order 0.47; summed over that group's 5 donor atoms, 1.84", "H–Cl 1.30 Å, order 0.89"], "forming": ["Rh–Cl 3.83 Å, order 0.04", "H–C 2.72 Å, order 0.00"], "charge_on_the_first_reactants_atoms_e": 0.04}]}], "rates": {"°C": [100, 200, 300, 400], "log10_rate_constant_cm3_per_molecule_and_s": {"ωB97M-V": [-24.1, -21.8, -20.4, -19.3], "PW6B95-D3(BJ)": [-22.9, -20.9, -19.6, -18.7], "PBE0-D3(BJ)": [-22.1, -20.3, -19.1, -18.2], "r²SCAN-D4": [-20.6, -19.1, -18.1, -17.4], "range": [3.5, 2.7, 2.3, 1.9]}, "ωB97M-V_log10_chance_per_collision": [-14.7, -12.5, -11.1, -10.0], "ωB97M-V_limited_at_300_°C_by": "a saddle", "ωB97M-V_tunnelling_factor_at_the_highest_saddle": [1.0, 1.0, 1.0, 1.0]}, "run_times": ["search over shapes, conformers and spins, with the learned potential OrbMol-v2 (37 atoms): 287 s on 16 vCPUs (AMD EPYC).", "ωB97X-D3(BJ) relaxations and vibrations, and single points in four functionals, in PySCF (37 atoms): 8,662 s on 16 vCPUs (Intel Xeon).", "search over shapes, conformers and spins, with the learned potential OrbMol-v2, 3 runs (2 to 22 atoms): 10 to 62 s each on 4 vCPUs (AMD EPYC, Intel Xeon).", "ωB97X-D3(BJ) relaxations and vibrations, and single points in four functionals, in PySCF, 2 runs (2 to 17 atoms): 8 to 633 s each on 4 vCPUs (AMD EPYC).", "ωB97X-D3(BJ) relaxations and vibrations, and single points in four functionals, in PySCF (22 atoms): 3,801 s on 8 vCPUs (AMD EPYC).", "search for a reaction's path, with the learned potential OrbMol-v2, 2 runs (39 atoms): 4,745 to 4,760 s each on 16 vCPUs (AMD EPYC).", "ωB97X-D3(BJ) saddle search and vibrations, and single points in four functionals, in PySCF (39 atoms): 9,805 s on 16 vCPUs (AMD EPYC).", "ωB97X-D3(BJ) relaxation of a complex, its vibrations, and single points in four functionals, in PySCF (39 atoms): 13,450 s on 16 vCPUs (AMD EPYC)."]}